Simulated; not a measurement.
{"material": "P-4m2 CdZnTe₂(100) [zincblende (110)] on I4/mmm KrF₂(101)", "family": "junctions of semiconductors and insulators", "design": {"substrate": "KrF2", "film": "CdZnTe2", "fit": 1}, "method": "Our DFT code. r²SCAN+rVV10 with PAW at 480 eV and a dipole correction, on two stoichiometric slabs that meet at one interface, in vacuum. A metal's slab is about 12 Å thick, and another's about 18 to 22 Å, or less in the densest crystals. The learned potential PET-MAD, with D3, thins the strained film, relaxes each slab's far face, and searches the placings of a few stored endings. It moves a magnetic metal, and some other magnets, only as a whole, and those thin as a usual metal does. For up to three pairs of endings, DFT then relaxes up to 6 Å on each side of the interface, with the rest of the film rigid, and the same atoms of each slab alone. The values are those of the pair with the highest work of separation less the cost of its two cuts, which is the potential's less what the bare slabs gain in DFT. Band edges are the unstrained bulk crystals' in HSE06, plus spin–orbit shifts from r²SCAN in VASP where an element is as heavy as Cu (in a magnet, only with Se, Br, Te or I). They are lined up by the atoms' potentials in each slab's middle, and followed to the interface along any field there. Where a metal's carriers enter r²SCAN's own bands, they are read just behind the relaxed atoms. The crystals were relaxed once beforehand in VASP's r²SCAN+rVV10, and PET-MAD ranked their faces.", "check_against_measurements": {"summary": "The valence offsets were compared with published measurements on 103 pairs, whatever face was measured, and the conduction offsets on 40, many of them derived from measured gaps. They were 0.91 and 0.93 eV off (root mean square). Half of the valence offsets were within 0.38 eV, but 19 missed by over 1 eV, and the worst by 3.9 eV. Sorted afterwards, those with a face that is said to be made neutral by a partly filled plane, or with a warning of a field, did no better than predicting no change, and those with a gap of over 6 eV were about 1.2 eV off. The work and the dipole are unchecked. About a fifth of the library was added after this comparison: most of its magnets, ordered alloys and semimetals, every crystal of over 24 atoms, and those with Pr, Nd or a noble gas.", "properties": {"valence offset": {"bar": "missed, with a mean error in a change of 0.92 eV, against a bar of 0.35 and 1.76 for predicting no change", "least_change_taken_as_resolved": "0.95 eV"}, "conduction offset": {"bar": "missed, with a mean error in a change of 0.70 eV, against a bar of 0.35 and 1.42 for predicting no change", "least_change_taken_as_resolved": "0.95 eV"}}}, "known_limit": "Our DFT code often warns that a k-mesh, which is shifted off Γ, lacks the crystal's symmetry. For 107 bulk crystals with that warning, the HSE06 gaps were within 0.1 eV of VASP's. Its effect on the slabs is untested.", "no_result": "In the learned potential PET-MAD the two crystals' atoms mix at once, so the search found no abrupt interface.", "run_times": ["HSE06 band edges of a bulk crystal in our DFT code, 2 runs (3 to 4 atoms): 5 to 8 s each on 16 vCPUs (AMD EPYC).", "r²SCAN+rVV10 potentials and edges of a bulk crystal in our DFT code, 2 runs (3 to 4 atoms): 4 to 5 s each on 16 vCPUs (AMD EPYC)."]}